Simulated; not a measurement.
{"material": "P6₃/mmc Tc(0001) on R-3m AgScO₂(01-12)", "family": "metals on semiconductors and insulators", "design": {"substrate": "AgScO2", "film": "Tc", "fit": 1}, "method": "One abrupt interface between two stoichiometric slabs in vacuum, at 0 K, with the film strained to the substrate. Indices are on the axes of each space group's standard setting. Each crystal was relaxed beforehand in r²SCAN+rVV10 in VASP. The learned potential PET-MAD ranked its faces and endings, and with D3 chose the arrangement, and but for magnetic metals and some other magnets set the film's thinning and inner displacements and each slab's far face, which DFT holds as they are. r²SCAN+rVV10 in our DFT code (PAW, 480 eV, dipole correction) relaxed up to 6 Å on each side of the interface, and the same atoms of each slab alone, for up to three pairs of endings. The values are those of the pair with the highest work of separation less the cost of its two cuts, which is the potential's less what the bare slabs gain in DFT. Band edges are those of the unstrained bulk crystals in HSE06, plus any spin–orbit shift from r²SCAN in VASP, lined up by the atoms' potentials in each slab's middle, and followed to the interface along any field there.", "check_against_measurements": {"summary": "The barriers were compared with published measurements on 249 pairs, whatever face was measured and with a pair's two barriers related by its measured gap, and were 0.45 eV off for electrons and 0.53 for holes (root mean square), with the largest misses on wide gaps. Their differences between two substrates under one metal beat predicting none, though for electrons only narrowly without the gaps of over 5 eV, but those between two metals on one substrate didn't: they were 0.44 eV off against 0.38, though 70% of those measured at 0.2 eV or more had the right sign. The works were compared with those of 62 pairs, mostly from liquid drops on ceramics or glass and then raised by 28% (the median by which the solid metals' calculated surface energies exceed their liquids' measured surface tensions), and were 0.76 J/m² too high on average, most of all on nitrides, SiC and diamond, and their differences were worse than predicting none (1.04 against 0.54 J/m²). The dipole is unchecked. Where two metals' barriers were calculated to differ by 0.65 eV or more, the measured difference was typically a third of that, so a ranking of metals is the calculation's, and may not hold in real contacts. The 25 electron barriers that were calculated at 0.6 eV or less, with 1.5 eV or more for holes, were 0.5 eV too low on average. About a fifth of the library was added after this comparison: most of its magnets, ordered alloys and semimetals, every crystal of over 24 atoms, and those with Pr, Nd or a noble gas. Eleven electron barriers with those metals, seven of them Cr's, were then 0.77 eV off, or 0.43 without Cr on BN, which was 2.2 eV too low. Three more were stopped unfinished.", "properties": {"electron barrier": {"bar": "missed, with an error in a change of substrate of 0.63 eV, against a bar of 0.40 and 1.31 for predicting no change", "least_change_taken_as_resolved": "0.65 eV"}, "hole barrier": {"bar": "missed, with an error in a change of substrate of 0.80 eV, against a bar of 0.40 and 1.71 for predicting no change", "least_change_taken_as_resolved": "0.8 eV"}}, "failed": {"a barrier's change between two metals on one substrate": "an error of 0.44 eV, against a bar of 0.40 and 0.38 for predicting no change", "work of separation": "an error in a change of 1.04 J/m², against a bar of 0.45 and 0.54 for predicting no change"}}, "known_limit": "Against measurements of liquid metals on crystals with a gap, this method's works of separation did worse than predicting no change. They are those of ideal, clean faces, and can be many times the measured ones, above all on diamond, SiC and nitrides. Our DFT code often warns that a k-mesh, which is shifted off Γ, lacks the crystal's symmetry. For 107 bulk crystals with that warning, the HSE06 gaps were within 0.1 eV of VASP's. Its effect on the slabs is untested.", "warnings": ["Nothing tests how far the two crystals would react in time, or whether this interface could be grown. Other faces, endings or oxygen contents can give very different values."], "caution": "Some of these results are doubtful; see the notes after them.", "substrate": {"formula": "AgScO2", "space_group": "R-3m", "lattice_lengths_A": [3.199, 3.199, 18.572], "face": "(01-12)", "cells_in_the_ending": 1, "outer_planes_before_relaxing": "O, AgSc at 0.6 Å, O at 1.2 Å, O at 2.7 Å", "on_the_relaxed_bare_face": "each element's outermost atom lies at a depth of 0.0 Å for O, 0.6 Å for Sc and 0.6 Å for Ag", "hse06_gap_eV": 3.52, "r2scan_rvv10_gap_without_spin_orbit_coupling_eV": 2.52, "spin_orbit_coupling_included": true, "bare_ionisation_energy_eV": 6.1, "bare_electron_affinity_eV": 2.58}, "film": {"formula": "Tc", "space_group": "P6_3/mmc", "lattice_lengths_A": [2.733, 2.733, 4.377], "face": "(0001)", "cells_in_the_ending": 1, "outer_planes_before_relaxing": "Tc, Tc at 2.2 Å", "note": "The lattice lengths are the unstrained crystal's, and the bare levels the strained film's.", "bare_work_function_eV": 4.83}, "fit": "10 cells of Tc(0001) on 3 of AgScO₂(01-12), with [5-4-10] along [20-2-1], in 62.0 Å² and 144 atoms; the film is strained by −0.1% and −4.0% in the plane and +1.5% along its normal", "values": {"electron_barrier_eV": 1.1, "hole_barrier_eV": 2.42, "work_of_separation_J_per_m2": 1.77, "shortest_distance_across_A": 2.09, "interface_dipole_eV": 1.16}, "standard_errors": {}, "definitions": {"electron_barrier_eV": "The substrate's conduction edge less the Fermi level.", "hole_barrier_eV": "The Fermi level less the substrate's valence edge.", "work_of_separation_J_per_m2": "The energy to part the interface into two relaxed slabs, with the film still strained.", "shortest_distance_across_A": "The shortest distance between an atom of the substrate and one of the film.", "interface_dipole_eV": "How far joining raises the film's levels against the substrate's, from where a common vacuum level puts them."}, "search": ["the learned potential PET-MAD, with D3's dispersion, relaxed 32 placings, and has a work of separation of 2.28 J/m² for this one", "AgScO₂ ends, before relaxing and in one cell of its face, in O, AgSc at 0.6 Å, O at 1.2 Å, O at 2.7 Å", "Tc ends, before relaxing and in one cell of its face, in Tc, Tc at 2.2 Å"], "other_endings": [], "bonding": "shortest distance across 2.09 Å (Tc–O, the film's atom first); contacts within 1.17 times their covalent radii and 0.7 Å of both atoms' shortest: Tc–O 11.3 per nm² at 2.09–2.32 Å, Tc–Ag 11.3 per nm² at 2.70–2.89 Å, Tc–Sc 1.6 per nm² at 3.44 Å", "structure": {"cell_A": [[3.199, 6.46, 0.0], [-6.399, 6.46, 0.0], [0.0, 0.0, 43.2]], "symbols": "O Ag Sc O O Ag Sc O O Ag Sc O O Ag Sc O O Ag Sc O O Ag Sc O O Ag Sc O O Ag Sc O O Ag Sc O O Ag Sc O O Ag Sc O O Ag Sc O O Ag Sc O O Ag Sc O O Ag Sc O O Ag Sc O O Ag Sc O O Ag Sc O O Ag Sc O O Ag Sc O O Ag Sc O Tc Tc Tc Tc Tc Tc Tc Tc Tc Tc Tc Tc Tc Tc Tc Tc Tc Tc Tc Tc Tc Tc Tc Tc Tc Tc Tc Tc Tc Tc Tc Tc Tc Tc Tc Tc Tc Tc Tc Tc Tc Tc Tc Tc Tc Tc Tc Tc Tc Tc Tc Tc Tc Tc Tc Tc Tc Tc Tc Tc", "substrate_atoms": 84, "positions_from_the_learned_potential_A": [[-3.2, 3.62, 6.53], [-0.0, 8.11, 7.11], [-1.6, 11.14, 7.12], [-3.2, 6.08, 7.56], [-1.6, 10.93, 9.14], [-1.6, 8.95, 9.72], [-3.2, 5.76, 9.64], [-1.6, 6.96, 10.25], [-3.2, 5.27, 11.71], [-3.2, 3.29, 12.3], [-1.6, 6.52, 12.3], [-0.0, 7.77, 12.89], [-4.8, 6.06, 14.37], [-1.6, 10.54, 14.96], [-0.0, 7.31, 14.96], [-1.6, 8.56, 15.55], [-3.2, 6.86, 17.02], [-3.2, 4.88, 17.61], [-1.6, 8.11, 17.61], [-0.0, 9.36, 18.2], [-1.59, 7.69, 19.68], [-4.82, 5.68, 20.42], [0.01, 8.93, 20.22], [-1.6, 10.12, 21.05], [-3.21, 8.21, 22.18], [-3.94, 6.41, 23.34], [-1.57, 9.22, 22.88], [-3.28, 3.85, 23.94], [-3.2, 10.08, 6.53], [-3.2, 8.11, 7.11], [1.6, 4.68, 7.12], [-3.2, 12.54, 7.56], [1.6, 4.47, 9.14], [-4.8, 8.95, 9.72], [-3.2, 12.22, 9.64], [-4.8, 6.96, 10.25], [-3.2, 11.73, 11.71], [-3.2, 9.75, 12.3], [-4.8, 6.52, 12.3], [-3.2, 7.77, 12.89], [1.6, 6.06, 14.37], [1.6, 4.08, 14.96], [-3.2, 7.31, 14.96], [-4.8, 8.56, 15.55], [0.0, 0.4, 17.02], [-3.2, 11.34, 17.61], [-4.8, 8.11, 17.61], [-3.2, 9.36, 18.2], [-4.81, 7.67, 19.69], [1.61, 5.7, 20.43], [-3.2, 8.91, 20.24], [1.61, 3.68, 21.03], [-0.02, 1.82, 22.22], [2.78, 6.3, 23.32], [-4.82, 9.29, 22.9], [-3.14, 9.88, 24.26], [-0.0, 3.62, 6.53], [-0.0, 1.65, 7.11], [-1.6, 4.68, 7.12], [0.0, 6.08, 7.56], [-1.6, 4.47, 9.14], [-1.6, 2.49, 9.72], [-0.0, 5.76, 9.64], [1.6, 6.96, 10.25], [-0.0, 5.27, 11.71], [-0.0, 3.29, 12.3], [1.6, 6.52, 12.3], [-0.0, 1.31, 12.89], [-1.6, 6.06, 14.37], [-1.6, 4.08, 14.96], [-0.0, 0.85, 14.96], [-1.6, 2.1, 15.55], [0.0, 6.86, 17.02], [-0.0, 4.88, 17.61], [-1.6, 1.65, 17.61], [-0.0, 2.9, 18.2], [1.6, 7.68, 19.69], [-1.59, 5.7, 20.35], [-0.01, 2.46, 20.24], [-1.6, 3.71, 21.01], [0.04, 8.25, 22.16], [-0.09, 6.49, 23.41], [-1.6, 2.96, 22.91], [0.04, 3.81, 23.98], [-5.04, 7.87, 36.67], [-3.57, 8.34, 34.52], [-5.04, 7.88, 32.29], [-3.56, 8.34, 30.13], [-5.02, 7.89, 27.85], [-3.55, 8.33, 25.65], [-4.4, 5.28, 36.67], [-2.93, 5.76, 34.52], [-4.4, 5.29, 32.29], [-2.93, 5.75, 30.1], [-4.41, 5.28, 27.83], [-2.9, 5.77, 25.8], [-3.12, 9.81, 36.67], [-1.65, 10.28, 34.52], [-3.12, 9.82, 32.29], [-1.65, 10.28, 30.11], [-3.12, 9.83, 27.83], [-1.6, 10.3, 25.63], [-1.84, 4.64, 36.67], [-0.37, 5.11, 34.52], [-1.84, 4.65, 32.29], [-0.36, 5.1, 30.11], [-1.8, 4.64, 27.86], [-0.39, 5.05, 25.62], [-0.56, 9.16, 36.67], [-2.29, 3.17, 34.52], [-0.56, 9.17, 32.29], [-2.29, 3.17, 30.11], [-0.57, 9.18, 27.84], [-2.37, 3.18, 25.79], [-2.48, 7.22, 36.67], [-1.01, 7.69, 34.52], [-2.48, 7.23, 32.29], [-1.01, 7.69, 30.11], [-2.51, 7.23, 27.85], [-1.0, 7.63, 25.81], [-1.2, 2.05, 36.67], [0.27, 2.53, 34.52], [-1.2, 2.06, 32.29], [0.28, 2.53, 30.11], [-1.18, 2.06, 27.88], [0.22, 2.51, 25.69], [0.08, 6.58, 36.67], [1.55, 7.05, 34.52], [0.08, 6.59, 32.29], [1.56, 7.05, 30.12], [0.07, 6.58, 27.89], [1.54, 7.06, 25.75], [2.64, 5.93, 36.67], [-5.49, 6.4, 34.52], [2.64, 5.94, 32.29], [-5.48, 6.41, 30.1], [2.64, 5.94, 27.84], [-5.45, 6.47, 25.75], [0.72, 3.99, 36.67], [2.19, 4.46, 34.52], [0.72, 4.0, 32.29], [2.19, 4.46, 30.09], [0.74, 4.01, 27.78], [2.22, 4.55, 25.66]], "relaxed_positions_A": [[-3.2, 3.62, 6.53], [-0.0, 8.11, 7.11], [-1.6, 11.14, 7.12], [-3.2, 6.08, 7.56], [-1.6, 10.93, 9.14], [-1.6, 8.95, 9.72], [-3.2, 5.76, 9.64], [-1.6, 6.96, 10.25], [-3.2, 5.27, 11.71], [-3.2, 3.29, 12.3], [-1.6, 6.52, 12.3], [0.0, 7.77, 12.89], [-4.8, 6.06, 14.37], [-1.6, 10.54, 14.96], [0.0, 7.31, 14.96], [-1.6, 8.56, 15.55], [-3.2, 6.86, 17.02], [-3.2, 4.88, 17.61], [-1.6, 8.11, 17.61], [0.0, 9.36, 18.2], [-1.59, 7.65, 19.65], [-4.82, 5.68, 20.46], [0.01, 8.91, 20.24], [-1.6, 10.1, 21.02], [-3.19, 8.21, 22.17], [-3.94, 6.38, 23.38], [-1.57, 9.24, 22.9], [-3.26, 3.76, 23.98], [-3.2, 10.08, 6.53], [-3.2, 8.11, 7.11], [1.6, 4.68, 7.12], [-3.2, 12.54, 7.56], [1.6, 4.47, 9.14], [-4.8, 8.95, 9.72], [-3.2, 12.22, 9.64], [-4.8, 6.96, 10.25], [-3.2, 11.73, 11.71], [-3.2, 9.75, 12.3], [-4.8, 6.52, 12.3], [-3.2, 7.77, 12.89], [1.6, 6.06, 14.37], [1.6, 4.08, 14.96], [-3.2, 7.31, 14.96], [-4.8, 8.56, 15.55], [0.0, 0.4, 17.02], [-3.2, 11.34, 17.61], [-4.8, 8.11, 17.61], [-3.2, 9.36, 18.2], [-4.81, 7.64, 19.66], [1.61, 5.69, 20.46], [-3.2, 8.88, 20.26], [1.6, 3.65, 21.02], [-0.02, 1.8, 22.19], [2.8, 6.27, 23.33], [-4.81, 9.27, 22.91], [-3.15, 9.78, 24.33], [-0.0, 3.62, 6.53], [-0.0, 1.65, 7.11], [-1.6, 4.68, 7.12], [0.0, 6.08, 7.56], [-1.6, 4.47, 9.14], [-1.6, 2.49, 9.72], [-0.0, 5.76, 9.64], [1.6, 6.96, 10.25], [0.0, 5.27, 11.71], [0.0, 3.29, 12.3], [1.6, 6.52, 12.3], [0.0, 1.31, 12.89], [-1.6, 6.06, 14.37], [-1.6, 4.08, 14.96], [0.0, 0.85, 14.96], [-1.6, 2.1, 15.55], [0.0, 6.86, 17.02], [0.0, 4.88, 17.61], [-1.6, 1.65, 17.61], [0.0, 2.9, 18.2], [1.6, 7.65, 19.66], [-1.59, 5.68, 20.35], [-0.0, 2.43, 20.26], [-1.6, 3.69, 20.99], [0.03, 8.24, 22.15], [-0.05, 6.49, 23.46], [-1.6, 2.93, 22.93], [0.04, 3.72, 24.0], [-5.06, 7.84, 36.72], [-3.59, 8.31, 34.57], [-5.06, 7.85, 32.34], [-3.58, 8.32, 30.19], [-5.04, 7.84, 27.87], [-3.55, 8.24, 25.73], [-4.42, 5.25, 36.72], [-2.95, 5.73, 34.57], [-4.42, 5.27, 32.34], [-2.95, 5.73, 30.2], [-4.41, 5.25, 27.88], [-2.9, 5.71, 25.87], [-3.14, 9.78, 36.72], [-1.67, 10.25, 34.57], [-3.14, 9.79, 32.34], [-1.67, 10.26, 30.2], [-3.13, 9.79, 27.84], [-1.57, 10.26, 25.74], [-1.86, 4.61, 36.72], [-0.39, 5.08, 34.57], [-1.86, 4.62, 32.34], [-0.38, 5.08, 30.2], [-1.81, 4.61, 27.92], [-0.4, 5.0, 25.68], [-0.58, 9.13, 36.72], [-2.31, 3.14, 34.57], [-0.58, 9.14, 32.34], [-2.32, 3.14, 30.21], [-0.58, 9.14, 27.89], [-2.36, 3.13, 25.87], [-2.5, 7.19, 36.72], [-1.03, 7.67, 34.57], [-2.5, 7.2, 32.34], [-1.03, 7.66, 30.21], [-2.49, 7.2, 27.88], [-0.98, 7.57, 25.85], [-1.22, 2.02, 36.72], [0.25, 2.5, 34.57], [-1.22, 2.04, 32.34], [0.26, 2.52, 30.21], [-1.2, 2.01, 27.92], [0.22, 2.48, 25.77], [0.06, 6.55, 36.72], [1.53, 7.02, 34.57], [0.06, 6.56, 32.34], [1.53, 7.02, 30.21], [0.08, 6.54, 27.89], [1.57, 7.0, 25.8], [2.62, 5.9, 36.72], [-5.51, 6.37, 34.57], [2.62, 5.91, 32.34], [-5.51, 6.39, 30.2], [2.65, 5.9, 27.86], [-5.45, 6.42, 25.79], [0.7, 3.96, 36.72], [2.17, 4.43, 34.57], [0.7, 3.97, 32.34], [2.17, 4.44, 30.19], [0.72, 3.96, 27.82], [2.21, 4.5, 25.71]], "largest_force_eV_per_A": 0.058}, "notes_on_the_results": {"warnings": ["The joined cell has rearranged, moving an atom of O in AgScO₂ by 1.4 Å, and another search could end elsewhere.", "The crystals have begun to react or mix, and the values include that. These atoms have lost at least half of their shortest bonds to their own crystal, and are bonded to the other: 3 Ag of AgScO₂ (from O to Tc)."]}, "run_times": ["structure search with the learned potential PET-MAD and D3 (144 atoms): 261 s on 16 vCPUs (AMD EPYC).", "r²SCAN+rVV10 potentials and edges of a bulk crystal in our DFT code (4 atoms): 5 s on 16 vCPUs (AMD EPYC).", "HSE06 band edges of a bulk crystal in our DFT code (4 atoms): 9 s on 16 vCPUs (AMD EPYC).", "r²SCAN+rVV10 relaxation of a slab in our DFT code, 3 runs (60 to 144 atoms): 154 to 605 s each on 16 vCPUs (AMD EPYC, Intel Xeon).", "r²SCAN+rVV10 single point of a slab in our DFT code (144 atoms): 199 s on 60 vCPUs (Intel Xeon).", "r²SCAN+rVV10 single point of a slab in our DFT code, 2 runs (60 to 84 atoms): 65 to 110 s each on 16 vCPUs (AMD EPYC)."]}